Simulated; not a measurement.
{"formula": "Ra4LaIr3O12", "space_group": "C2/m", "property": "orbital make-up of the electronic states", "method": {"name": "r²SCAN, with Löwdin's projections of the states", "program": "our DFT code", "known_error": "In our tests on 61 crystals, our DFT code and VASP agreed within 0.05 eV on a centre and 1 point on a share nine times in ten, but another choice of orbitals often changes a share by 10 to 60% of itself, and typically moves a centre by 0.1 eV, or by 0.3 for an early metal's d and 0.7 for a metal's p."}, "notes": ["Our DFT code projects the states on free atoms' orbitals, made orthogonal by Löwdin's method, and our own script averages over energy, so counts and shares are approximate.", "A shell's centre is the mean energy of the middle 80% of its filled states, over all its element's atoms, and its marks are the means around their 10% and 90% points. Its count includes its share of the bonds, so a formally empty shell has one too.", "What a shell has below the lowest energy that is counted, as in the 2s bands of N, O and F, is left out, so its count can be short.", "Energies are from the valence-band top, and states are counted down to −12 eV. A shell may have gaps between its marks, so its centre is a mean and needn't be a level. Weight in a distant band can pull a mark far out, and the centre too.", "The shares of the highest filled and the lowest empty state are means over any states that are degenerate with them. Those within 0.3 eV can differ, since a flatter band nearby can outweigh that state.", "The rest of the states lies in shells that aren't named, such as most elements' outer s, or in no orbital, as between the atoms. Most metals' empty p shells aren't projected on, so their neighbours' counts and shares take in part of that weight.", "The empty d shell of Ra is projected on for the shares, and not for the counts.", "The d shells of Ra and La are wide enough to take in part of the neighbours' states, so their weight in the filled states can be too high.", "The f shell of La is empty in the free atom, so its count is mixed in from other states, and its weight in the filled states depends much on the projection.", "These states are calculated without spin–orbit coupling, which would split Ir 5d, and could mix or swap the make-up of the band edges.", "The remaining notes are on the crystal's structure and ground state.", "Nearly all the compounds of Ra from which the hull is built are copies of like elements' compounds, so a missing competing phase is likelier than usual.", "The ground state's two gaps alone don't show whether spin–orbit coupling has inverted the bands.", "The magnetic orders were compared without spin–orbit coupling, which is strong on Ir, and can change which is lowest.", "r²SCAN can choose the wrong magnetic order, or give one to a crystal that really has none."], "caution": "The crystal's structure or ground state is in some doubt; see the notes after the results.", "structure": {"cell": {"a": 10.399, "b": 6.089, "c": 10.602, "beta": 109.31}, "sites": [["Ra", "4i", 0.1295, 0, 0.3904], ["Ra", "4i", 0.2843, 0, 0.8516], ["La", "2a", 0, 0, 0], ["Ir", "2d", 0, 0.5, 0.5], ["Ir", "4i", 0.4173, 0, 0.2475], ["O", "4i", 0.2286, 0, 0.1378], ["O", "4i", 0.3881, 0, 0.6243], ["O", "8j", 0.044, 0.2693, 0.863], ["O", "8j", 0.1133, 0.2648, 0.6243]], "relaxed_in": "r²SCAN", "starting_structure": "a guess, made by putting other elements into another crystal's structure, with its cell estimated from like compounds, by learned potentials and a fit to DFT's volumes"}, "values": {"filled_shells": {"La 5d": {"electrons_per_atom": 1.4, "centre_eV": -3.91, "lower_mark_eV": -8.2, "upper_mark_eV": -1.1}, "La 4f": {"electrons_per_atom": 0.3, "centre_eV": -2.8, "lower_mark_eV": -5.3, "upper_mark_eV": -0.6}, "Ir 5d": {"electrons_per_atom": 6.6, "centre_eV": -4.1, "lower_mark_eV": -7.0, "upper_mark_eV": -0.4}, "O 2p": {"electrons_per_atom": 5.0, "centre_eV": -3.66, "lower_mark_eV": -6.4, "upper_mark_eV": -1.4}}, "shares_within_0.3_eV_of_the_valence_band_top_percent": {"Ir 5d": 49, "O 2p": 44, "Ra 6d": 3, "La 5d": 1, "La 4f": 1, "the rest": 2}, "shares_within_0.3_eV_of_the_conduction_band_bottom_percent": {"Ir 5d": 52, "O 2p": 41, "Ra 6d": 3, "La 5d": 1, "La 4f": 1, "the rest": 2}, "shares_of_the_highest_filled_state_percent": {"Ir 5d": 48, "O 2p": 47, "Ra 6d": 3, "La 5d": 1, "the rest": 2}, "shares_of_the_lowest_empty_state_percent": {"Ir 5d": 55, "O 2p": 36, "Ra 6d": 4, "La 5d": 2, "La 4f": 1, "the rest": 3}}, "ground_state": {"method": "r²SCAN", "program": "our DFT code", "energy_above_hull_meV_per_atom": 0, "magnetic_order": "antiferromagnetic"}, "notes_on_the_results": {"notes": ["The remaining notes are on the crystal's structure and ground state.", "Against the structure on which the magnetic orders were first compared, the lowest one's relaxation strains the crystal by up to 1.0% and shifts atoms by up to 0.08 Å.", "Without a U, the gap in r²SCAN of a compound with moments on an open d shell can be several times too narrow."]}, "run_times": {"this_property": ["Our DFT code, r²SCAN single point with density of states, 2 runs (20 atoms, 6×6×6 k-mesh, 11×11×11 k-mesh for the density of states, spin-polarised): 13 to 21 min each on 16 vCPUs (Intel Xeon).", "Of these, the runs added for the analysis of the shells (methods run: r²SCAN) used 3.3 vCPU-hours.", "Of these, the runs added for the analysis of the band edges (methods run: r²SCAN) used 5.5 vCPU-hours.", "A calculation may also rest on runs that weren't added for it."]}}